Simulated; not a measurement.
{"formula": "W5P4", "space_group": "I4/m", "property": "electric field gradients and quadrupole couplings", "method": {"name": "r²SCAN", "program": "dft", "known_error": "In our tests on 74 crystals, 83 quadrupole couplings of various elements lay typically 10% from the measured ones, and within 25% four times in five, though small ones can be far off."}, "notes": ["The gradients are for atoms at rest. Vzz is the tensor's principal value of largest size. A site's number counts its element's sites in the structure's order.", "Spin–orbit coupling is left out, which can move the gradients at and beside W. In our tests it moved some heavy elements' by next to nothing, and Bi's in Bi₂Se₃ by over half.", "We haven't compared a gradient at W1 and W2 with measurement, so the known error doesn't cover it."], "caution": "Some of these results are doubtful; see the notes after them.", "values": {"sites": {"W1": {"Vzz_1e21_V_per_m2": -13.2, "asymmetry": 0.0}, "W2": {"Vzz_1e21_V_per_m2": -14.4, "asymmetry": 0.89}, "P": {"Vzz_1e21_V_per_m2": 6.0, "asymmetry": 0.72, "Vzz_axis": "at right angles to c"}}}, "structure": {"cell": {"a": 9.373, "c": 3.21}, "sites": [["W", "2a", 0, 0, 0], ["W", "8h", 0.293, 0.3793, 0], ["P", "8h", 0.057, 0.2822, 0]], "relaxed_in": "r²SCAN", "starting_structure": "a guess, made by putting other elements into a known structure and scaling its cell"}, "ground_state": {"method": "r²SCAN", "program": "dft", "energy_above_hull_meV_per_atom": 20, "magnetic_order": "none"}, "notes_on_the_results": {"notes": ["By Löwdin's projections, P's p orbital along the axis of Vzz holds 1.12 electrons, and the two across it 1.21 each on average. These counts move charge from anions to cations, so they compare only between sites with like neighbours, and to about 0.03 electron. In our tests an imbalance of under 0.2 electron followed the gradient poorly.", "At W1 and W2, a coarser mesh of k-points may change the gradient by up to a quarter, or by 0.04 × 10²¹ V/m² where it is small.", "Where the asymmetry is near 1, Vzz's sign and axis say little."]}, "run_times": {"this_property": ["r²SCAN single point with electric field gradients, 2 runs (9 atoms): 10 s (1,440 k-points) and 14 s (3,000 k-points) on 16 vCPUs (AMD EPYC).", "r²SCAN single point (9 atoms, 648 k-points): 24 s on 4 vCPUs (AMD EPYC).", "Together these used 8.0 vCPU-minutes."]}}